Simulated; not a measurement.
{"material": "I4/mmm Mn₂Au(110) on P-1 Fe₃Al₂Si₃(001)", "family": "metals on semiconductors and insulators", "design": {"substrate": "Fe3Al2Si3", "film": "Mn2Au", "fit": 1}, "method": "One abrupt interface between two stoichiometric slabs in vacuum, at 0 K, with the film strained to the substrate. Indices are on the axes of each space group's standard setting. Each crystal was relaxed beforehand in r²SCAN+rVV10 in VASP. The learned potential PET-MAD ranked its faces and endings, and with D3 chose the arrangement, and but for magnetic metals and some other magnets set the film's thinning and inner displacements and each slab's far face, which DFT holds as they are. r²SCAN+rVV10 in our DFT code (PAW, 480 eV, dipole correction) relaxed up to 6 Å on each side of the interface, and the same atoms of each slab alone, for up to three pairs of endings. The values are those of the pair with the highest work of separation less the cost of its two cuts, which is the potential's less what the bare slabs gain in DFT. Band edges are those of the unstrained bulk crystals in HSE06, plus any spin–orbit shift from r²SCAN in VASP, lined up by the atoms' potentials in each slab's middle, and followed to the interface along any field there.", "check_against_measurements": {"summary": "The barriers were compared with published measurements on 249 pairs, whatever face was measured and with a pair's two barriers related by its measured gap, and were 0.45 eV off for electrons and 0.53 for holes (root mean square), with the largest misses on wide gaps. Their differences between two substrates under one metal beat predicting none, though for electrons only narrowly without the gaps of over 5 eV, but those between two metals on one substrate didn't: they were 0.44 eV off against 0.38, though 70% of those measured at 0.2 eV or more had the right sign. The works were compared with those of 62 pairs, mostly from liquid drops on ceramics or glass and then raised by 28% (the median by which the solid metals' calculated surface energies exceed their liquids' measured surface tensions), and were 0.76 J/m² too high on average, most of all on nitrides, SiC and diamond, and their differences were worse than predicting none (1.04 against 0.54 J/m²). The dipole is unchecked. Where two metals' barriers were calculated to differ by 0.65 eV or more, the measured difference was typically a third of that, so a ranking of metals is the calculation's, and may not hold in real contacts. The 25 electron barriers that were calculated at 0.6 eV or less, with 1.5 eV or more for holes, were 0.5 eV too low on average. About a fifth of the library was added after this comparison: most of its magnets, ordered alloys and semimetals, every crystal of over 24 atoms, and those with Pr, Nd or a noble gas. Eleven electron barriers with those metals, seven of them Cr's, were then 0.77 eV off, or 0.43 without Cr on BN, which was 2.2 eV too low. Three more were stopped unfinished.", "properties": {"electron barrier": {"bar": "missed, with an error in a change of substrate of 0.63 eV, against a bar of 0.40 and 1.31 for predicting no change", "least_change_taken_as_resolved": "0.65 eV"}, "hole barrier": {"bar": "missed, with an error in a change of substrate of 0.80 eV, against a bar of 0.40 and 1.71 for predicting no change", "least_change_taken_as_resolved": "0.8 eV"}}, "failed": {"a barrier's change between two metals on one substrate": "an error of 0.44 eV, against a bar of 0.40 and 0.38 for predicting no change", "work of separation": "an error in a change of 1.04 J/m², against a bar of 0.45 and 0.54 for predicting no change"}}, "known_limit": "Against measurements of liquid metals on crystals with a gap, this method's works of separation did worse than predicting no change. They are those of ideal, clean faces, and can be many times the measured ones, above all on diamond, SiC and nitrides.", "warnings": ["r²SCAN often makes a magnetic metal's moments too large, as it may Mn₂Au's.", "Nothing tests how far the two crystals would react in time, or whether this interface could be grown. Other faces, endings or oxygen contents can give very different values."], "caution": "Some of these results are doubtful; see the notes after them.", "substrate": {"formula": "Fe3Al2Si3", "space_group": "P-1", "lattice_lengths_A": [4.556, 6.258, 7.379], "face": "(001)", "cells_in_the_ending": 1, "outer_planes_before_relaxing": "Al, Fe at 0.7 Å, Si at 1.1 Å, FeAl at 2.1 Å", "on_the_relaxed_bare_face": "each element's outermost atom lies at a depth of 0.0 Å for Al, 0.5 Å for Fe and 0.9 Å for Si", "hse06_gap_eV": 1.0, "r2scan_rvv10_gap_without_spin_orbit_coupling_eV": 0.41, "spin_orbit_coupling_included": false, "bare_ionisation_energy_eV": 4.72, "bare_electron_affinity_eV": 3.71}, "film": {"formula": "Mn2Au", "space_group": "I4/mmm", "lattice_lengths_A": [3.306, 3.306, 8.453], "face": "(110)", "cells_in_the_ending": 1, "outer_planes_before_relaxing": "Mn₂Au, Mn₂Au at 2.3 Å", "on_the_relaxed_bare_face": "each element's outermost atom lies at a depth of 0.0 Å for Mn and 0.0 Å for Au", "space_group_note": "The group is that without the spins. The cell was relaxed in a magnetic order of lower symmetry.", "note": "The lattice lengths are the unstrained crystal's, and the bare levels the strained film's.", "bare_work_function_eV": 4.81}, "fit": "3 cells of Mn₂Au(110) on 2 of Fe₃Al₂Si₃(001), with [1-10] along [100], in 56.0 Å² and 173 atoms; the film is strained by −2.5% and −3.0% in the plane and +3.1% along its normal", "values": {"electron_barrier_eV": 0.81, "hole_barrier_eV": 0.19, "work_of_separation_J_per_m2": 3.32, "shortest_distance_across_A": 2.47, "interface_dipole_eV": 0.29}, "standard_errors": {"electron_barrier_eV": 0.2, "hole_barrier_eV": 0.2, "interface_dipole_eV": 0.2}, "definitions": {"electron_barrier_eV": "The substrate's conduction edge less the Fermi level.", "hole_barrier_eV": "The Fermi level less the substrate's valence edge.", "work_of_separation_J_per_m2": "The energy to part the interface into two relaxed slabs, with the film still strained.", "shortest_distance_across_A": "The shortest distance between an atom of the substrate and one of the film.", "interface_dipole_eV": "How far joining raises the film's levels against the substrate's, from where a common vacuum level puts them.", "standard_errors": "Rough allowances for tied endings, a field in a slab, charge in r²SCAN's bands or a semimetal's gap on the k-mesh. They aren't statistical, and leave out the method's own error."}, "search": ["the learned potential PET-MAD, with D3's dispersion, relaxed 32 placings, and has a work of separation of 4.02 J/m² for this one", "Fe₃Al₂Si₃ ends, before relaxing and in one cell of its face, in Al, Fe at 0.7 Å, Si at 1.1 Å, FeAl at 2.1 Å", "Mn₂Au ends, before relaxing and in one cell of its face, in Mn₂Au, Mn₂Au at 2.3 Å", "the potential has no spin, and was given V in place of Mn", "in the search, magnetic Mn₂Au kept its bulk's structure throughout"], "other_endings": [], "bonding": "shortest distance across 2.47 Å (Mn–Fe, the film's atom first); contacts within 1.17 times their covalent radii and 0.7 Å of both atoms' shortest: Mn–Fe 8.9 per nm² at 2.47–3.15 Å, Mn–Si 7.1 per nm² at 2.53–2.74 Å, Mn–Al 8.9 per nm² at 2.53–2.90 Å, Au–Al 5.4 per nm² at 2.55–2.66 Å, Au–Fe 5.4 per nm² at 2.74–3.02 Å, Au–Si 1.8 per nm² at 2.88 Å", "magnetism": ["bulk Mn₂Au is antiferromagnetic, with 4.0 µB on Mn, which came lowest from 8 collinear starts in VASP's r²SCAN before it was relaxed, by 216 meV for each magnetic atom; longer and non-collinear orders weren't tried, and the real crystal's may differ", "in our DFT code's spheres, which differ from VASP's, its magnetic atoms nearest the interface have 3.6 to 3.9 µB on Mn, against 4.0 µB on Mn at the bare face; inside the slab they have 3.9 µB on Mn", "Mn₂Au's cells are counted as magnetic ones, and its slab's moments needn't cancel", "with spins started as in the bulk, the joined cell has 4.8 µB, and its parts 0.0"], "moments_of_the_structures_atoms_bohr_magnetons": [0.03, -1.88, 0.02, 0.18, 0.02, 0.02, -0.72, 0.01, 0.01, 0.28, 0.01, 0.01, -0.1, -0.0, 0.04, -0.0, -0.0, -0.01, -0.0, -0.04, -0.0, -0.0, -0.02, -0.0, 0.0, 0.03, -0.0, 0.0, 0.01, -0.0, 0.01, 0.0, -0.0, -0.01, 0.0, 0.0, -0.0, -0.0, -0.09, -0.0, -0.0, 0.08, -0.0, 0.0, 0.04, 0.0, 0.07, 0.0, 0.0, -0.08, 0.01, -0.01, -0.01, 0.0, -0.94, -0.01, 0.0, 0.89, -0.03, -0.03, 0.6, -0.03, 1.39, -0.01, -0.03, 1.88, -0.02, -0.18, -0.02, -0.02, 0.72, -0.01, -0.01, -0.28, -0.01, -0.01, 0.1, 0.0, -0.04, 0.0, 0.0, 0.01, 0.0, 0.04, 0.0, 0.0, 0.01, -0.0, -0.0, -0.01, -0.0, -0.0, 0.0, 0.0, 0.01, 0.0, -0.0, -0.0, 0.0, 0.0, -0.0, -0.0, -0.07, -0.0, -0.0, 0.1, -0.0, 0.0, 0.02, 0.0, 0.1, -0.0, -0.0, -0.06, 0.01, -0.13, -0.01, -0.0, -0.5, -0.02, -0.02, 0.7, -0.02, -0.04, 1.75, -0.04, 1.58, -0.02, 4.03, -4.03, 0.0, 3.86, -3.87, 0.0, 3.87, -3.87, 0.0, 3.88, -3.79, 0.01, 3.55, -3.78, 0.02, 4.03, -4.02, 0.0, 3.86, -3.86, 0.0, 3.86, -3.87, 0.0, 3.83, -3.89, 0.01, 3.87, -3.66, 0.01, 4.03, -4.03, -0.0, 3.87, -3.87, -0.0, 3.87, -3.86, -0.0, 3.75, -3.82, -0.02, 3.55, -3.57, -0.03], "structure": {"cell_A": [[4.556, 0.0, 0.0], [2.244, 12.3, 0.0], [0.0, 0.0, 51.84]], "symbols": "Al Fe Si Fe Al Si Fe Si Si Fe Si Al Fe Si Fe Al Al Fe Si Fe Al Si Fe Si Si Fe Si Al Fe Si Fe Al Al Fe Si Fe Al Si Fe Si Si Fe Si Al Fe Si Fe Al Al Fe Si Fe Al Si Fe Si Si Fe Si Al Fe Si Fe Al Al Fe Si Fe Al Si Fe Si Si Fe Si Al Fe Si Fe Al Al Fe Si Fe Al Si Fe Si Si Fe Si Al Fe Si Fe Al Al Fe Si Fe Al Si Fe Si Si Fe Si Al Fe Si Fe Al Al Fe Si Fe Al Si Fe Si Si Fe Si Al Fe Si Fe Al Mn Mn Au Mn Mn Au Mn Mn Au Mn Mn Au Mn Mn Au Mn Mn Au Mn Mn Au Mn Mn Au Mn Mn Au Mn Mn Au Mn Mn Au Mn Mn Au Mn Mn Au Mn Mn Au Mn Mn Au", "substrate_atoms": 128, "positions_from_the_learned_potential_A": [[0.6, 2.81, 6.79], [2.88, 2.78, 7.27], [3.91, 4.8, 7.61], [1.71, 4.82, 8.35], [3.79, 1.0, 8.48], [1.63, 2.63, 9.14], [3.88, 3.54, 9.63], [5.03, 5.76, 9.88], [2.76, 5.31, 10.38], [0.54, 1.34, 10.74], [2.85, 2.23, 11.22], [5.06, 3.81, 11.7], [2.71, 0.07, 11.97], [0.49, 0.28, 12.78], [1.7, 2.21, 13.17], [2.57, 4.41, 13.22], [3.98, 2.45, 13.89], [4.86, 4.66, 13.94], [2.66, 0.44, 14.32], [0.44, 0.64, 15.13], [1.51, 3.07, 15.4], [3.73, 4.64, 15.92], [1.46, 5.51, 16.37], [3.78, 1.52, 16.73], [1.5, 1.13, 17.17], [2.66, 3.28, 17.53], [4.96, 4.16, 17.99], [2.62, 5.73, 18.5], [4.84, 2.01, 18.77], [2.62, 2.21, 19.58], [3.83, 4.14, 19.96], [1.3, 0.19, 20.01], [1.55, 4.38, 20.69], [3.58, 0.44, 20.74], [4.79, 2.37, 21.12], [2.57, 2.57, 21.93], [3.64, 5.0, 22.2], [2.45, 0.42, 22.71], [4.74, 1.29, 23.16], [1.35, 3.45, 23.53], [3.63, 3.06, 23.97], [4.79, 5.21, 24.33], [2.53, 6.09, 24.78], [1.34, 1.51, 25.3], [2.41, 3.94, 25.57], [4.75, 4.14, 26.38], [1.4, 6.07, 26.76], [3.42, 2.12, 26.81], [0.28, 0.16, 27.48], [1.15, 2.37, 27.53], [2.36, 4.3, 27.92], [4.7, 4.5, 28.75], [2.37, 0.75, 29.01], [4.53, 2.35, 29.49], [2.3, 3.18, 29.92], [3.52, 5.31, 30.42], [1.25, 4.96, 30.78], [3.54, 0.97, 31.19], [1.22, 1.77, 31.44], [5.05, 4.01, 33.22], [4.64, 6.02, 32.29], [2.59, 5.68, 33.26], [0.32, 1.68, 33.55], [2.76, 2.55, 33.18], [4.0, 8.96, 6.79], [1.72, 8.93, 7.27], [2.75, 10.94, 7.61], [5.11, 10.97, 8.35], [2.64, 7.15, 8.48], [5.03, 8.78, 9.14], [2.73, 9.69, 9.63], [3.88, 11.91, 9.88], [6.16, 11.46, 10.38], [3.94, 7.49, 10.74], [1.7, 8.38, 11.22], [3.9, 9.96, 11.7], [1.55, 6.22, 11.97], [3.89, 6.43, 12.78], [5.1, 8.36, 13.17], [5.97, 10.56, 13.22], [2.83, 8.6, 13.89], [3.7, 10.81, 13.94], [1.51, 6.59, 14.32], [3.84, 6.79, 15.13], [4.91, 9.22, 15.4], [2.57, 10.79, 15.92], [4.86, 11.66, 16.37], [2.62, 7.67, 16.73], [4.9, 7.28, 17.17], [6.06, 9.43, 17.53], [3.8, 10.31, 17.99], [6.02, 11.88, 18.5], [3.68, 8.16, 18.77], [6.02, 8.36, 19.58], [2.67, 10.29, 19.96], [4.7, 6.34, 20.01], [4.95, 10.53, 20.69], [2.42, 6.59, 20.74], [3.63, 8.52, 21.12], [5.97, 8.72, 21.93], [2.48, 11.15, 22.2], [1.3, 6.57, 22.71], [3.59, 7.44, 23.16], [4.75, 9.6, 23.53], [2.47, 9.21, 23.97], [3.63, 11.36, 24.33], [5.93, 12.24, 24.78], [4.74, 7.66, 25.3], [5.81, 10.09, 25.57], [3.59, 10.29, 26.38], [4.8, 12.22, 26.76], [2.27, 8.27, 26.81], [3.68, 6.31, 27.48], [4.55, 8.52, 27.53], [5.76, 10.45, 27.92], [3.56, 10.67, 28.74], [5.76, 6.9, 29.0], [3.35, 8.49, 29.41], [5.76, 9.41, 29.92], [2.37, 11.54, 30.36], [4.65, 11.13, 30.84], [2.4, 7.2, 31.1], [4.63, 8.08, 31.36], [2.7, 9.73, 32.16], [3.4, 11.96, 32.45], [5.65, 12.04, 33.26], [3.57, 7.94, 33.5], [5.87, 7.92, 33.37], [4.49, 2.72, 45.05], [2.21, 4.06, 45.05], [4.48, 5.44, 45.05], [2.21, 2.72, 42.64], [4.49, 4.06, 42.64], [2.2, 5.44, 42.64], [4.49, 2.72, 40.23], [2.21, 4.06, 40.23], [4.48, 5.44, 40.23], [2.21, 2.72, 37.83], [4.49, 4.06, 37.83], [2.2, 5.44, 37.83], [4.49, 2.72, 35.42], [2.21, 4.06, 35.42], [4.48, 5.44, 35.42], [4.47, 10.92, 45.05], [6.74, 12.26, 45.05], [2.22, 1.34, 45.05], [2.19, 10.92, 42.64], [4.46, 12.26, 42.64], [4.49, 1.34, 42.64], [4.47, 10.92, 40.23], [6.74, 12.26, 40.23], [2.22, 1.34, 40.23], [2.19, 10.92, 37.83], [4.46, 12.26, 37.83], [4.49, 1.34, 37.83], [4.47, 10.92, 35.42], [6.74, 12.26, 35.42], [2.22, 1.34, 35.42], [2.2, 6.82, 45.05], [4.48, 8.16, 45.05], [2.19, 9.54, 45.05], [4.48, 6.82, 42.64], [2.2, 8.16, 42.64], [4.47, 9.54, 42.64], [2.2, 6.82, 40.23], [4.48, 8.16, 40.23], [2.19, 9.54, 40.23], [4.48, 6.82, 37.83], [2.2, 8.16, 37.83], [4.47, 9.54, 37.83], [2.2, 6.82, 35.42], [4.48, 8.16, 35.42], [2.19, 9.54, 35.42]], "relaxed_positions_A": [[0.6, 2.81, 6.79], [2.88, 2.78, 7.27], [3.91, 4.8, 7.61], [1.71, 4.82, 8.35], [3.79, 1.0, 8.48], [1.63, 2.63, 9.14], [3.88, 3.54, 9.63], [5.03, 5.76, 9.88], [2.76, 5.31, 10.38], [0.54, 1.34, 10.74], [2.85, 2.23, 11.22], [5.06, 3.81, 11.7], [2.71, 0.07, 11.97], [0.49, 0.28, 12.78], [1.7, 2.21, 13.17], [2.57, 4.41, 13.22], [3.98, 2.45, 13.89], [4.86, 4.66, 13.94], [2.66, 0.44, 14.32], [0.44, 0.64, 15.13], [1.51, 3.07, 15.4], [3.73, 4.64, 15.92], [1.46, 5.51, 16.37], [3.78, 1.52, 16.73], [1.5, 1.13, 17.17], [2.66, 3.28, 17.53], [4.96, 4.16, 17.99], [2.62, 5.73, 18.5], [4.84, 2.01, 18.77], [2.62, 2.21, 19.58], [3.83, 4.14, 19.96], [1.3, 0.19, 20.01], [1.55, 4.38, 20.69], [3.58, 0.44, 20.74], [4.79, 2.37, 21.12], [2.57, 2.57, 21.93], [3.64, 5.0, 22.2], [2.45, 0.42, 22.71], [4.74, 1.29, 23.16], [1.35, 3.45, 23.53], [3.63, 3.06, 23.97], [4.79, 5.21, 24.33], [2.53, 6.09, 24.78], [1.34, 1.51, 25.3], [2.41, 3.94, 25.57], [4.75, 4.14, 26.38], [1.4, 6.07, 26.76], [3.42, 2.12, 26.81], [0.28, 0.16, 27.48], [1.15, 2.37, 27.53], [2.36, 4.3, 27.92], [4.69, 4.51, 28.75], [2.36, 0.75, 28.99], [4.51, 2.36, 29.47], [2.27, 3.16, 29.9], [3.5, 5.31, 30.44], [1.22, 4.92, 30.79], [3.5, 0.96, 31.14], [1.18, 1.74, 31.39], [4.96, 3.94, 33.3], [4.65, 5.98, 32.36], [2.53, 5.61, 33.22], [0.27, 1.62, 33.46], [2.67, 2.51, 33.16], [4.0, 8.96, 6.79], [1.72, 8.93, 7.27], [2.75, 10.94, 7.61], [5.11, 10.97, 8.35], [2.64, 7.15, 8.48], [5.03, 8.78, 9.14], [2.73, 9.69, 9.63], [3.88, 11.91, 9.88], [6.16, 11.46, 10.38], [3.94, 7.49, 10.74], [1.7, 8.38, 11.22], [3.9, 9.96, 11.7], [1.55, 6.22, 11.97], [3.89, 6.43, 12.78], [5.1, 8.36, 13.17], [5.97, 10.56, 13.22], [2.83, 8.6, 13.89], [3.7, 10.81, 13.94], [1.51, 6.59, 14.32], [3.84, 6.79, 15.13], [4.91, 9.22, 15.4], [2.57, 10.79, 15.92], [4.86, 11.66, 16.37], [2.62, 7.67, 16.73], [4.9, 7.28, 17.17], [6.06, 9.43, 17.53], [3.8, 10.31, 17.99], [6.02, 11.88, 18.5], [3.68, 8.16, 18.77], [6.02, 8.36, 19.58], [2.67, 10.29, 19.96], [4.7, 6.34, 20.01], [4.95, 10.53, 20.69], [2.42, 6.59, 20.74], [3.63, 8.52, 21.12], [5.97, 8.72, 21.93], [2.48, 11.15, 22.2], [1.3, 6.57, 22.71], [3.59, 7.44, 23.16], [4.75, 9.6, 23.53], [2.47, 9.21, 23.97], [3.63, 11.36, 24.33], [5.93, 12.24, 24.78], [4.74, 7.66, 25.3], [5.81, 10.09, 25.57], [3.59, 10.29, 26.38], [4.8, 12.22, 26.76], [2.27, 8.27, 26.81], [3.68, 6.31, 27.48], [4.55, 8.52, 27.53], [5.76, 10.45, 27.92], [3.55, 10.65, 28.74], [5.76, 6.89, 29.02], [3.39, 8.49, 29.46], [5.75, 9.38, 29.94], [2.34, 11.52, 30.36], [4.63, 11.11, 30.8], [2.4, 7.18, 31.17], [4.65, 8.06, 31.45], [2.51, 9.66, 32.15], [3.48, 11.95, 32.55], [5.69, 12.07, 33.26], [3.54, 7.91, 33.51], [5.82, 7.77, 33.59], [4.5, 2.74, 45.05], [2.22, 4.07, 45.05], [4.49, 5.46, 45.05], [2.22, 2.74, 42.64], [4.5, 4.07, 42.64], [2.21, 5.46, 42.64], [4.5, 2.74, 40.23], [2.22, 4.07, 40.23], [4.49, 5.46, 40.23], [2.23, 2.73, 37.84], [4.5, 4.1, 37.84], [2.21, 5.44, 37.91], [4.58, 2.76, 35.65], [2.31, 4.1, 35.48], [4.59, 5.53, 35.34], [4.48, 10.94, 45.05], [6.75, 12.27, 45.05], [2.23, 1.36, 45.05], [2.2, 10.94, 42.64], [4.47, 12.27, 42.64], [4.5, 1.36, 42.64], [4.48, 10.94, 40.23], [6.75, 12.27, 40.23], [2.23, 1.36, 40.23], [2.2, 10.92, 37.79], [4.47, 12.27, 37.82], [4.5, 1.34, 37.91], [4.53, 10.9, 35.33], [6.85, 12.25, 35.5], [2.31, 1.33, 35.4], [2.21, 6.84, 45.05], [4.48, 8.17, 45.05], [2.2, 9.56, 45.05], [4.49, 6.84, 42.64], [2.21, 8.17, 42.64], [4.48, 9.56, 42.64], [2.21, 6.84, 40.23], [4.48, 8.17, 40.23], [2.2, 9.56, 40.23], [4.5, 6.83, 37.88], [2.21, 8.19, 37.87], [4.49, 9.59, 37.93], [2.34, 6.82, 35.67], [4.53, 8.21, 35.75], [2.27, 9.54, 35.3]], "largest_force_eV_per_A": 0.055}, "notes_on_the_results": {"warnings": ["Alone, the slab of Fe₃Al₂Si₃ has states deep in its gap, as a face that isn't fully reconstructed does. Its bare levels, the dipole and the work may therefore be far from a real surface's, and so may the line-up where the crystals hardly bond.", "The Fermi level has reached r²SCAN's own valence band, whose carriers hold it back, so the barriers are less sure. The edges are read just behind the relaxed atoms.", "The joined cell has rearranged, moving an atom of Al in Fe₃Al₂Si₃ by 2.0 Å, and another search could end elsewhere."]}, "run_times": ["structure search with the learned potential PET-MAD and D3 (173 atoms): 384 s on 16 vCPUs (AMD EPYC).", "r²SCAN+rVV10 potentials and edges of a bulk crystal in our DFT code (16 atoms): 7 s on 16 vCPUs (AMD EPYC).", "HSE06 band edges of a bulk crystal in our DFT code (16 atoms): 9 s on 16 vCPUs (AMD EPYC).", "r²SCAN+rVV10 relaxation of a slab in our DFT code, 3 runs (45 to 173 atoms): 152 to 4,191 s each on 16 vCPUs (Intel Xeon).", "r²SCAN+rVV10 relaxation of a slab in our DFT code (173 atoms): 917 s on 60 vCPUs (Intel Xeon).", "r²SCAN+rVV10 single point of a slab in our DFT code (173 atoms): 626 s on 60 vCPUs (Intel Xeon).", "r²SCAN+rVV10 single point of a slab in our DFT code, 2 runs (45 to 128 atoms): 109 to 116 s each on 16 vCPUs (Intel Xeon).", "r²SCAN+rVV10 relaxation of a slab in our DFT code, with no result as it passed its time limit: 36,004 s on 16 vCPUs (Intel Xeon)."]}